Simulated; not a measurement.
{"formula": "Be3(AsO4)2", "space_group": "C2/c", "property": "orbital make-up of the electronic states", "method": {"name": "r²SCAN, with Löwdin's projections of the states", "program": "our DFT code", "known_error": "In our tests on 61 crystals, our DFT code and VASP agreed within 0.05 eV on a centre and 1 point on a share nine times in ten, but another choice of orbitals often changes a share by 10 to 60% of itself, and typically moves a centre by 0.1 eV, or by 0.3 for an early metal's d and 0.7 for a metal's p."}, "notes": ["Our DFT code projects the states on free atoms' orbitals, made orthogonal by Löwdin's method, and our own script averages over energy, so counts and shares are approximate.", "A shell's centre is the mean energy of the middle 80% of its filled states, over all its element's atoms, and its marks are the means around their 10% and 90% points. Its count includes its share of the bonds, so a formally empty shell has one too.", "What a shell has below the lowest energy that is counted, as in the 2s bands of N, O and F, is left out, so its count can be short.", "Energies are from the valence-band top, and states are counted down to −12 eV, or −17 for As 4s. A shell may have gaps between its marks, so its centre is a mean and needn't be a level. Weight in a distant band can pull a mark far out, and the centre too.", "The shares of the highest filled and the lowest empty state are means over any states that are degenerate with them. Those within 0.3 eV can differ, since a flatter band nearby can outweigh that state.", "The remaining notes are on the crystal's structure and ground state.", "The gap in r²SCAN is typically 20 to 30% too narrow, by our tests."], "caution": "Some of these results are doubtful; see the notes after them.", "structure": {"cell": {"a": 7.878, "b": 5.254, "c": 13.744, "beta": 104.48}, "sites": [["Be", "4e", 0, 0.071, 0.25], ["Be", "8f", 0.0367, 0.3305, 0.0614], ["As", "8f", 0.2122, 0.1387, 0.63], ["O", "8f", 0.0728, 0.2652, 0.3509], ["O", "8f", 0.0942, 0.3696, 0.5553], ["O", "8f", 0.1599, 0.1055, 0.7392], ["O", "8f", 0.1806, 0.1253, 0.0629]], "relaxed_in": "r²SCAN", "starting_structure": "a guess, made by putting other elements into another crystal's structure, and relaxing or resizing it with learned potentials"}, "values": {"filled_shells": {"As 4s": {"electrons_per_atom": 0.6, "centre_eV": -8.66, "lower_mark_eV": -9.2, "upper_mark_eV": -6.7}, "As 4p": {"electrons_per_atom": 1.2, "centre_eV": -4.79, "lower_mark_eV": -6.1, "upper_mark_eV": -2.4}, "O 2p": {"electrons_per_atom": 5.0, "centre_eV": -2.5, "lower_mark_eV": -6.1, "upper_mark_eV": -0.3}}, "shares_within_0.3_eV_of_the_valence_band_top_percent": {"O 2p": 97, "the rest": 3}, "shares_within_0.3_eV_of_the_conduction_band_bottom_percent": {"As 4s": 27, "O 2p": 22, "As 4p": 1, "the rest": 51}, "shares_of_the_highest_filled_state_percent": {"O 2p": 97, "the rest": 3}, "shares_of_the_lowest_empty_state_percent": {"As 4s": 27, "O 2p": 19, "As 4p": 1, "the rest": 53}}, "ground_state": {"method": "r²SCAN", "program": "our DFT code", "energy_above_hull_meV_per_atom": 0, "magnetic_order": "none"}, "notes_on_the_results": {"notes": ["The rest of the states lies in shells that aren't named, such as most elements' outer s, or in no orbital, as between the atoms. At the conduction-band bottom it is so large that the named shells are a poor description."]}, "run_times": {"this_property": ["Our DFT code, r²SCAN single point with density of states (26 atoms, 6×6×6 k-mesh, 13×13×13 k-mesh for the density of states): 2.9 min on 16 vCPUs (Intel Xeon)."]}}